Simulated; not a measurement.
{"formula": "SrAt3", "space_group": "P2_1/m", "property": "Bader charges", "method": {"name": "r²SCAN+rVV10, with Bader's analysis of the density", "program": "our DFT code", "known_error": "In our tests on over 100 crystals, our DFT code's and VASP's mean charges of an element differed by 0.01 e in the median, and by about 0.3 e at most, in perchlorates, where our DFT code's match a calculation with all the electrons."}, "notes": ["Sites are numbered by element in the order of the structure's list, and are given only where an element's atoms differ by 0.05 e or more.", "A Bader charge is not an oxidation state: in a salt it's usually smaller, and in an alloy it also counts how the atoms share the space.", "Our own script averages the atoms' charges, and gives any maximum of the density on a bond between two like atoms of a non-metal or metalloid to those atoms.", "Electrons between the atoms, as in an electride, count as an atom's unless the density has a maximum there.", "The values leave out spin–orbit coupling.", "The remaining notes are on the crystal's structure and ground state.", "Nearly all the compounds of At from which the hull is built are copies of like elements' compounds, so a missing competing phase is likelier than usual.", "Spin–orbit coupling, left out unless a result names it, is strong in At. In our r²SCAN tests it raised four astatides' formation energies by 0.2 eV per At atom, lowered KAtF₄'s by as much, and narrowed the astatides' gaps by up to 0.9 eV."], "values": {"mean_charges_e": {"Sr": 1.51, "At": -0.5}, "charges_of_unlike_sites_e": {"At1": -0.38, "At2": -0.38, "At3": -0.76}, "mean_basin_volumes_Å3": {"Sr": 20.8, "At": 50.6}}, "structure": {"cell": {"a": 6.683, "b": 4.718, "c": 11.078, "beta": 98.68}, "sites": [["Sr", "2e", 0.2077, 0.25, 0.3299], ["At", "2e", 0.0879, 0.25, 0.8479], ["At", "2e", 0.586, 0.25, 0.8485], ["At", "2e", 0.7365, 0.25, 0.4459]], "relaxed_in": "r²SCAN+rVV10", "starting_structure": "a guess, made by putting other elements into another crystal's structure, with its cell estimated from like compounds, by learned potentials and a fit to DFT's volumes"}, "ground_state": {"method": "r²SCAN+rVV10", "program": "our DFT code", "energy_above_hull_meV_per_atom": 0, "magnetic_order": "none"}, "notes_on_the_results": {"notes": ["The remaining notes are on the crystal's structure and ground state.", "Spin–orbit coupling takes the ground state's density of states at the Fermi level from 0.11 to 0.13 per eV per atom."]}, "run_times": {"this_property": ["Our DFT code, r²SCAN+rVV10 single point with Bader charges (8 atoms, 288 k-points): 39 s on 16 vCPUs (Intel Xeon)."]}}